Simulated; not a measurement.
{"material": "Fm-3m VN(100) on Pnma Ba₅P₄(010)", "family": "metals on semiconductors and insulators", "design": {"substrate": "Ba5P4", "film": "VN", "fit": 1}, "method": "Our DFT code. r²SCAN+rVV10 with PAW at 480 eV and a dipole correction, on two stoichiometric slabs that meet at one interface, in vacuum. A metal's slab is about 12 Å thick, and another's about 18 to 22 Å, or less in the densest crystals. The learned potential PET-MAD, with D3, thins the strained film, relaxes each slab's far face, and searches the placings of a few stored endings. It moves a magnetic metal, and some other magnets, only as a whole, and those thin as a usual metal does. For up to three pairs of endings, DFT then relaxes up to 6 Å on each side of the interface, with the rest of the film rigid, and the same atoms of each slab alone. The values are those of the pair with the highest work of separation less the cost of its two cuts, which is the potential's less what the bare slabs gain in DFT. Band edges are the unstrained bulk crystals' in HSE06, plus spin–orbit shifts from r²SCAN in VASP where an element is as heavy as Cu (in a magnet, only with Se, Br, Te or I). They are lined up by the atoms' potentials in each slab's middle, and followed to the interface along any field there. Where a metal's carriers enter r²SCAN's own bands, they are read just behind the relaxed atoms. The crystals were relaxed once beforehand in VASP's r²SCAN+rVV10, and PET-MAD ranked their faces.", "check_against_measurements": {"summary": "The barriers were compared with published measurements on 249 pairs, whatever face was measured and with a pair's two barriers related by its measured gap, and were 0.45 eV off for electrons and 0.53 for holes (root mean square), with the largest misses on wide gaps. Their differences between two substrates under one metal beat predicting none, though for electrons only narrowly without the gaps of over 5 eV, but those between two metals on one substrate didn't: they were 0.44 eV off against 0.38, though 70% of those measured at 0.2 eV or more had the right sign. The works were compared with those of 62 pairs, mostly from liquid drops on ceramics or glass and then raised by 28% (the median by which the solid metals' calculated surface energies exceed their liquids' measured surface tensions), and were 0.76 J/m² too high on average, most of all on nitrides, SiC and diamond, and their differences were worse than predicting none (1.04 against 0.54 J/m²). The dipole is unchecked. Where two metals' barriers were calculated to differ by 0.65 eV or more, the measured difference was typically a third of that, so a ranking of metals is the calculation's, and may not hold in real contacts. The 25 electron barriers that were calculated at 0.6 eV or less, with 1.5 eV or more for holes, were 0.5 eV too low on average. About a fifth of the library was added after this comparison: most of its magnets, ordered alloys and semimetals, every crystal of over 24 atoms, and those with Pr, Nd or a noble gas. Eleven electron barriers with those metals, seven of them Cr's, were then 0.77 eV off, or 0.43 without Cr on BN, which was 2.2 eV too low. Three more were stopped unfinished.", "properties": {"electron barrier": {"bar": "missed, with an error in a change of substrate of 0.63 eV, against a bar of 0.40 and 1.31 for predicting no change", "least_change_taken_as_resolved": "0.65 eV"}, "hole barrier": {"bar": "missed, with an error in a change of substrate of 0.80 eV, against a bar of 0.40 and 1.71 for predicting no change", "least_change_taken_as_resolved": "0.8 eV"}}, "failed": {"a barrier's change between two metals on one substrate": "an error of 0.44 eV, against a bar of 0.40 and 0.38 for predicting no change", "work of separation": "an error in a change of 1.04 J/m², against a bar of 0.45 and 0.54 for predicting no change"}}, "known_limit": "Against measurements of liquid metals on crystals with a gap, this method's works of separation did worse than predicting no change. They are those of ideal, clean faces, and can be many times the measured ones, above all on diamond, SiC and nitrides.", "no_result": "The band edges of bulk Ba₅P₄ couldn't be calculated, so no DFT was run on the interface. The electrons did not reach self-consistency.", "run_times": ["r²SCAN+rVV10 potentials and edges of a bulk crystal in our DFT code (36 atoms): 35 s on 16 vCPUs (Intel Xeon).", "HSE06 band edges of a bulk crystal in our DFT code (36 atoms): 22 s on 60 vCPUs (AMD EPYC).", "a step, with no result: 1,760 s on 16 vCPUs (AMD EPYC).", "structure search with the learned potential PET-MAD and D3 (150 atoms): 308 s on 16 vCPUs (AMD EPYC)."]}